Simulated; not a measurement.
{"formula": "Ra2LaRuO6", "space_group": "Fm-3m", "property": "Bader charges", "method": {"name": "r²SCAN, with Bader's analysis of the density", "program": "our DFT code", "known_error": "In our tests on over 100 crystals, our DFT code's and VASP's mean charges of an element differed by 0.01 e in the median, and by about 0.3 e at most, in perchlorates, where our DFT code's match a calculation with all the electrons."}, "notes": ["A Bader charge is not an oxidation state: in a salt it's usually smaller, and in an alloy it also counts how the atoms share the space.", "Our own script averages the atoms' charges, and gives any maximum of the density on a bond between two like atoms of a non-metal or metalloid to those atoms.", "The values leave out spin–orbit coupling.", "The remaining notes are on the crystal's structure and ground state.", "Nearly all the compounds of Ra from which the hull is built are copies of like elements' compounds, so a missing competing phase is likelier than usual.", "The magnetic orders were compared without spin–orbit coupling, which is strong on Ru, and can change which is lowest.", "r²SCAN can choose the wrong magnetic order, or give one to a crystal that really has none."], "caution": "The crystal's structure or ground state is in some doubt; see the notes after the results.", "values": {"mean_charges_e": {"Ra": 1.62, "La": 2.06, "Ru": 2.14, "O": -1.24}, "mean_basin_volumes_Å3": {"Ra": 26.3, "La": 17.2, "Ru": 9.7, "O": 13.7}}, "structure": {"cell": {"a": 8.648}, "sites": [["Ra", "8c", 0.25, 0.25, 0.25], ["La", "4a", 0, 0, 0], ["Ru", "4b", 0.5, 0.5, 0.5], ["O", "24e", 0.273, 0, 0]], "relaxed_in": "r²SCAN", "starting_structure": "a guess, made by putting other elements into another crystal's structure, with its cell estimated from like compounds, by learned potentials and a fit to DFT's volumes"}, "ground_state": {"method": "r²SCAN", "program": "our DFT code", "energy_above_hull_meV_per_atom": 0, "magnetic_order": "antiferromagnetic"}, "notes_on_the_results": {"notes": ["The remaining notes are on the crystal's structure and ground state.", "The crystal's relaxation began in space group C2/m with 10 atoms in the primitive cell, and ended within 0.03 Å of the higher symmetry of space group Fm-3m.", "Without a U, the gap in r²SCAN of a compound with moments on an open d shell can be several times too narrow."]}, "run_times": {"this_property": ["Our DFT code, r²SCAN single point with Bader charges (20 atoms, 108 k-points, spin-polarised): 44 s on 16 vCPUs (Intel Xeon)."]}}